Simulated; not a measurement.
{"formula": "MgNi7Sb2", "space_group": "I4/mmm", "property": "magnetic ground state among collinear orders", "method": {"name": "r²SCAN", "program": "dft", "known_error": "On metals of V to Ni other than oxides and halides in our tests, it told rightly whether a magnet has a net moment or is an antiferromagnet in 82 of 96, made strong magnets' net moments 14% too large on average, and gave moments to 13 of 22 that have no magnetic order. Its competing phases and elements may have used any of our builds. Put on one zero, their energies agreed within 0.13 meV per atom in nine of ten, but about one magnetic run in fifty ended in another state."}, "notes": ["The moments are spins alone, and a site's is that within a sphere whose radius is about 0.4 of its atom's shortest bond.", "A label such as Ni1 counts that element's sites, in the structure's order.", "The values with spin–orbit coupling rest on a further run, with no atom moved and the spins started along c. All the others leave it out.", "Moments that are too large can reverse the polarisation's sign, as they do in iron.", "In our tests r²SCAN made most magnetic metals' net moments too large, a few by over half. A weak moment can be several times too large, and even a large one may not be real."], "caution": "Some of these results are doubtful; see the notes after them.", "structure": {"cell": {"a": 3.618, "c": 21.394}, "sites": [["Mg", "2a", 0, 0, 0], ["Ni", "2b", 0, 0, 0.5], ["Ni", "4d", 0, 0.5, 0.25], ["Ni", "8g", 0, 0.5, 0.0836], ["Sb", "4e", 0, 0, 0.3331]], "relaxed_in": "r²SCAN", "starting_structure": "a guess, made by putting other elements into a known structure and scaling its cell"}, "values": {"magnetic_order": "ferromagnetic", "kind_of_order_is_decided_in_this_method": false, "net_moment_μB_per_formula_unit": 0.8, "magnetisation_T": 0.067, "site_moments_μB": {"Ni1": 0.35, "Ni2": -0.07, "Ni3": 0.2}, "spin_polarisation_at_fermi_level_percent": -43, "with_spin_orbit": {"sizes_of_spin_moments_μB": {"Ni": {"from": 0.05, "to": 0.4}}, "net_spin_moment_μB_per_formula_unit": 1.0}, "without_it_on_the_same_k_points": {"sizes_of_spin_moments_μB": {"Ni": {"from": 0.05, "to": 0.4}}, "net_spin_moment_μB_per_formula_unit": 1.01}, "list_of_orders": [{"order": "spins opposed in all of the Ni3–Ni3 pairs at 7.12 Å", "energy_meV_per_magnetic_atom": -0.1}, {"order": "parallel spins", "energy_meV_per_magnetic_atom": 0}, {"order": "no moments", "energy_meV_per_magnetic_atom": 5.9}]}, "ground_state": {"method": "r²SCAN", "program": "dft", "energy_above_hull_meV_per_atom": 164}, "notes_on_the_results": {"notes": ["By their coarse meshes of k-points, the list's energies can be several meV off.", "The polarisation is averaged over about 0.1 eV, and is negative since it favours the minority spin.", "The magnetic order is undecided, since the lowest states are too close to rank with confidence. One of them has opposed spins and no net moment, and the values are for another. DFT often gives a metal weak moments that the real one lacks, so this one's may not be real.", "No state is clearly lower than this one, of those found from 14 collinear starts. The list's distances and energies, per magnetic atom, are from rougher runs with fewer k-points, on the structure relaxed from parallel spins. With the full k-points, and relaxed only where that promised a gain, the best other state lies 0.2 meV per magnetic atom lower. That is so slight that parallel spins are shown by convention. The atoms that count as magnetic here are 5/7 of the Ni."]}}